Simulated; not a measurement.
{"subject": "Diffusion of Sc along the coincidence interface of Rh(111) with O-terminated α-quartz SiO2(0001)", "series": ["Solutes and the host's own atoms diffusing along the coincidence interface of Rh(111) with O-terminated α-quartz SiO2(0001), in which the moving element changes", "Diffusion of Sc along interfaces of Rh (fcc), in which the liner or cap changes"], "method": "Plane-wave PAW r²SCAN, at a cutoff of 540 eV, with no spin–orbit coupling, zero-point energy, tunnelling or entropy. The periodic cell has 160 sites and one defect, 9.7 Å from its images. Its size is fixed, as are the atoms at its second interface, 14.8 Å away through the Rh and 11.1 Å on the other side. The perfect crystal's cell has 108 sites, and meshes that are about as dense. A learned potential proposed the defect's forms and the hops between them, some of several atoms at once, from 4.5 Å into the Rh, where heights are negative, to 1.0 Å beyond the interface. The guest wasn't tried on the sites of the SiO2 or inside that, where it may lie lower. An optimiser of ours then relaxed on r²SCAN's forces the forms that might be lowest, and the forms and saddles of the lowest routes, aiming at 0.03 eV/Å, on 6 k-points and with a Gaussian smearing of 0.25 eV. Those runs had no spin. It passed by those of the host's hops that the potential, corrected by the case's DFT results, put about 0.3 eV or more under their route's top. For some lesser hop it found only a path that stays under the route's top, and no saddle. Hops in which atoms pass from site to site in a ring round the cell were left out. Each relaxed hop was traced from end to end, in steps that move no atom by more than about 1 Å, so a short one may have no points but its ends and its top. No frequencies were calculated. Each energy is a single point on 28 k-points, with a search for lower electronic states, extrapolated from a smearing of 0.15 eV. There the program solves a few k-points and interpolates to the rest, and the search's trials take a coarser mesh. The other methods are such single points on r²SCAN's deciding structures, on 28 k-points, scaled to their own volume of Rh: PBEsol (510 eV, lengths × 0.9943) and RPBE (510 eV, lengths × 1.0142). Lengths, charges and moments are r²SCAN's. A route is a chain of hops that carries Sc on without end, at least partly along the named direction, and its migration barrier is its highest point over that defect's lowest form. A guest and its vacancy or extra atom travel together, within about half the cell's width, so routes on which they part are left out. Each activation energy counts from the lowest state in its own cell, so where the interface binds the mover it can have a higher one than the crystal and still carry more. An activation energy adds the cost of forming that defect from the lowest state of Sc in the same cell, with the host's atoms taken from or given to the perfect crystal.", "known_errors": "In random cases without a gap, a second search, twice as hard and on another potential, changed the easiest direction's value by 0.03 eV on average (2% of the mean value), and by over 0.1 eV in 4 of 32, and the other direction's by 0.02 eV on average (1% of the mean value), and by over 0.1 eV in 3 of 32. In tests, mostly of metals' grain boundaries, a new search in a cell of about twice the area changed the easiest direction's value by 0.15 eV on average (8% of the mean value), and by over 0.1 eV in 7 of 12, and the other direction's by 0.13 eV on average (6% of the mean value), and by over 0.1 eV in 3 of 11. One ordered boundary or interface at 0 K isn't a real one, which is more disordered and has many routes.", "lab_check": "This sort missed its lab check, of activation energies along wires' interfaces. Differences between liners or caps were off by 0.39 eV, or 128% of their measured size. Real liners and caps are often amorphous, and ours are crystals.", "clean_interface": {"method": "r²SCAN", "surface_cells_of_wire_and_partner": [13, 4], "angle_between_their_shortest_lattice_vectors_deg": 13.9, "wire_strain_percent": 0, "partner_principal_strains_percent": [-1.5, -1.5], "wire_thickness_A": 14.8, "partner_thickness_A": 11.1, "wire_atoms_in_a_full_layer": 13, "wire_atoms_added_at_the_interface": 1, "wires_outer_layers": [{"atoms": 1, "spacing_from_the_partners_first_layer_A": -0.61}, {"atoms": 13, "spacing_from_the_partners_first_layer_A": 1.71}], "pairs_across_the_interface": {"Rh-O": {"shortest_A": 1.97, "within_2.5_A": {"pairs_per_nm2": 20.9, "mean_A": 2.13}}, "Rh-Si": {"shortest_A": 2.73, "within_3.04_A": {"pairs_per_nm2": 3.7, "mean_A": 2.9}}}, "work_of_parting_one_layer_within_the_wire_J_m2": 4.72, "found_by": "learned potentials' searches over translations and the number of the wire's atoms, with the lowest forms relaxed in r²SCAN. The orientation and termination were chosen, and the interface was kept sharp."}, "doubts": ["Some of these results are doubtful; see the notes after them."], "in_the_perfect_crystal": [{"defect": "Sc on a site", "searched": {"PET-MAD": {"starts": 5, "forms": 1}, "r²SCAN": {"forms": 1}}, "forms": [{"form": "A", "Sc": {"neighbours_A": {"Rh": [2.71, 2.71, 2.71, 2.71, 2.71, 2.71, 2.71, 2.71, 2.71, 2.71, 2.71, 2.71]}, "next_atom_beyond_those_A": 3.78, "Voronoi_volume_A3": 14.1, "from_the_nearest_Rh_site_A": 0.0, "Bader_charge_e": 1.57}, "over_the_lowest_form_eV": {"r²SCAN": 0.0}}], "lowest_form_over_the_lowest_state_of_Sc_here_eV": {"r²SCAN": 0.0, "PBEsol": 0.0, "RPBE": 0.0}}, {"defect": "Sc in place of Rh, with one Rh vacancy", "searched": {"PET-MAD": {"starts": 20, "forms": 4, "paths": 8}, "r²SCAN": {"forms": 3, "paths": 2}}, "forms": [{"form": "A", "Sc": {"neighbours_A": {"Rh": [2.69, 2.69, 2.69, 2.69, 2.71, 2.71, 2.73, 2.73, 2.73, 2.73, 2.73, 2.78]}, "next_atom_beyond_those_A": 3.75, "Voronoi_volume_A3": 14.2, "from_the_nearest_Rh_site_A": 0.05, "Bader_charge_e": 1.58}, "emptiest_Rh_site_before_it_was_emptied": {"neighbours_A": {"Rh": [2.69, 2.69, 2.69, 2.69, 2.69, 2.69, 2.69, 2.69, 2.69, 2.69, 2.69, 2.69]}, "next_atom_beyond_those_A": 3.8, "Voronoi_volume_A3": 13.7}, "nearest_atom_to_that_site_now_A": 2.59, "Sc_to_that_A": 5.32, "over_the_lowest_form_eV": {"r²SCAN": 0.0}}, {"form": "B", "Sc": {"neighbours_A": {"Rh": [2.65, 2.65, 2.65, 2.65, 2.71, 2.71, 2.79, 2.79, 2.79, 2.79, 2.87]}, "next_atom_beyond_those_A": 3.61, "Voronoi_volume_A3": 15.7, "from_the_nearest_Rh_site_A": 0.19, "Bader_charge_e": 1.59}, "emptiest_Rh_site_before_it_was_emptied": {"neighbours_A": {"Rh": [2.69, 2.69, 2.69, 2.69, 2.69, 2.69, 2.69, 2.69, 2.69, 2.69, 2.69, 2.69]}, "next_atom_beyond_those_A": 3.8, "Voronoi_volume_A3": 13.7}, "nearest_atom_to_that_site_now_A": 2.5, "Sc_to_that_A": 2.5, "over_the_lowest_form_eV": {"r²SCAN": 0.03}}, {"form": "C", "Sc": {"neighbours_A": {"Rh": [2.7, 2.7, 2.71, 2.71, 2.71, 2.71, 2.72, 2.72, 2.72, 2.72, 2.73, 2.73]}, "next_atom_beyond_those_A": 3.78, "Voronoi_volume_A3": 14.1, "from_the_nearest_Rh_site_A": 0.01, "Bader_charge_e": 1.57}, "emptiest_Rh_site_before_it_was_emptied": {"neighbours_A": {"Rh": [2.69, 2.69, 2.69, 2.69, 2.69, 2.69, 2.69, 2.69, 2.69, 2.69, 2.69, 2.69]}, "next_atom_beyond_those_A": 3.8, "Voronoi_volume_A3": 13.7}, "nearest_atom_to_that_site_now_A": 2.63, "Sc_to_that_A": 4.65, "over_the_lowest_form_eV": {"r²SCAN": 0.16}}], "lowest_form_over_the_lowest_state_of_Sc_here_eV": {"r²SCAN": 1.68, "PBEsol": 1.92, "RPBE": 1.59}, "main_hops": [{"hop": 1, "between_forms": ["B", "B"], "atoms_that_move_A": [["Sc", 2.3]], "Sc_at_the_top": {"neighbours_A": {"Rh": [2.47, 2.47, 2.47, 2.47]}, "next_atom_beyond_those_A": 2.96, "Voronoi_volume_A3": 17.5, "Bader_charge_e": 1.59}, "top_over_its_two_ends_eV": {"r²SCAN": [0.71, 0.71]}, "top_over_the_lowest_form_eV": {"r²SCAN": 0.74}}, {"hop": 2, "between_forms": ["B", "C"], "atoms_that_move_A": [["Rh", 2.59]], "Rh_at_the_top": {"neighbours_A": {"Rh": [2.46, 2.46, 2.47, 2.48]}, "next_atom_beyond_those_A": 2.86, "Voronoi_volume_A3": 17.2, "Bader_charge_e": 0.03}, "top_over_its_two_ends_eV": {"r²SCAN": [1.8, 1.66]}, "top_over_the_lowest_form_eV": {"r²SCAN": 1.83}}], "lowest_route_in_any_direction": {"hops_in_a_repeat": 7, "repeat_A": 2.69, "highest_hop": 2, "migration_barrier_eV": {"r²SCAN": 1.83, "PBEsol": 1.93, "RPBE": 1.66}}}, {"defect": "Sc as an interstitial, or on a site beside an interstitial Rh atom", "not_calculated": "The learned potential put this defect's forms, and any routes that it found, over 1 eV above another's."}], "at_the_interface": [{"defect": "Sc on a site", "searched": {"PET-MAD": {"starts": 42, "forms": 27}, "r²SCAN": {"forms": 2}}, "forms": [{"form": "A", "Sc": {"height_A": 1.31, "neighbours_A": {"O": [1.96, 2.04, 2.09, 2.19]}, "next_atom_beyond_those_A": 2.5, "Voronoi_volume_A3": 12.5, "from_the_nearest_Rh_site_A": 0.15, "Bader_charge_e": 1.96}, "over_the_lowest_form_eV": {"r²SCAN": 0.0}}], "lowest_form_over_the_lowest_state_of_Sc_here_eV": {"r²SCAN": 0.0, "PBEsol": 0.0, "RPBE": 0.12}}, {"defect": "Sc in place of Rh, with one Rh vacancy", "searched": {"PET-MAD": {"starts": 292, "forms": 322, "paths": 342}, "r²SCAN": {"forms": 34, "paths": 15, "further_tops_looked_at": 10}}, "forms": [{"form": "A", "Sc": {"height_A": 0.57, "neighbours_A": {"O": [2.01, 2.03, 2.12]}, "next_atom_beyond_those_A": 2.38, "Voronoi_volume_A3": 12.9, "from_the_nearest_Rh_site_A": 1.71, "Bader_charge_e": 1.97}, "emptiest_Rh_site_before_it_was_emptied": {"height_A": 1.38, "neighbours_A": {"O": [1.97, 2.06, 2.07, 2.1]}, "next_atom_beyond_those_A": 2.46, "Voronoi_volume_A3": 12.4}, "nearest_atom_to_that_site_now_A": 1.87, "Sc_to_that_A": 4.56, "host_atoms_well_off_their_sites": 1, "over_the_lowest_form_eV": {"r²SCAN": 0.0}}, {"form": "B", "Sc": {"height_A": 0.69, "neighbours_A": {"O": [1.97, 2.03, 2.08, 2.22]}, "next_atom_beyond_those_A": 2.67, "Voronoi_volume_A3": 13.2, "from_the_nearest_Rh_site_A": 1.85, "Bader_charge_e": 1.97}, "emptiest_Rh_site_before_it_was_emptied": {"height_A": 1.38, "neighbours_A": {"O": [1.97, 2.06, 2.07, 2.1]}, "next_atom_beyond_those_A": 2.46, "Voronoi_volume_A3": 12.4}, "nearest_atom_to_that_site_now_A": 1.61, "Sc_to_that_A": 4.65, "host_atoms_well_off_their_sites": 1, "over_the_lowest_form_eV": {"r²SCAN": 0.04}}, {"form": "C", "Sc": {"height_A": -0.27, "neighbours_A": {"O": [1.93, 2.05]}, "next_atom_beyond_those_A": 2.7, "Voronoi_volume_A3": 15.2, "from_the_nearest_Rh_site_A": 0.82, "Bader_charge_e": 1.84}, "emptiest_Rh_site_before_it_was_emptied": {"height_A": -0.93, "neighbours_A": {"O": [2.0]}, "next_atom_beyond_those_A": 2.62, "Voronoi_volume_A3": 13.0}, "nearest_atom_to_that_site_now_A": 2.15, "Sc_to_that_A": 2.3, "over_the_lowest_form_eV": {"r²SCAN": 1.86}}, {"form": "D", "Sc": {"height_A": -0.34, "neighbours_A": {"O": [1.9, 2.01]}, "next_atom_beyond_those_A": 2.58, "Voronoi_volume_A3": 15.9, "from_the_nearest_Rh_site_A": 1.39, "Bader_charge_e": 1.85}, "emptiest_Rh_site_before_it_was_emptied": {"height_A": -0.93, "neighbours_A": {"O": [2.0]}, "next_atom_beyond_those_A": 2.62, "Voronoi_volume_A3": 13.0}, "nearest_atom_to_that_site_now_A": 1.53, "Sc_to_that_A": 1.53, "over_the_lowest_form_eV": {"r²SCAN": 1.98}}, {"form": "E", "Sc": {"height_A": -0.36, "neighbours_A": {"O": [1.91, 2.0]}, "next_atom_beyond_those_A": 2.56, "Voronoi_volume_A3": 15.9, "from_the_nearest_Rh_site_A": 1.32, "Bader_charge_e": 1.84, "moment_muB": -0.0}, "emptiest_Rh_site_before_it_was_emptied": {"height_A": -0.93, "neighbours_A": {"O": [2.0]}, "next_atom_beyond_those_A": 2.62, "Voronoi_volume_A3": 13.0}, "nearest_atom_to_that_site_now_A": 1.59, "Sc_to_that_A": 1.59, "host_atoms_well_off_their_sites": 1, "over_the_lowest_form_eV": {"r²SCAN": 2.19}}, {"form": "F", "Sc": {"height_A": -0.47, "neighbours_A": {"O": [1.98, 2.13]}, "next_atom_beyond_those_A": 2.52, "Voronoi_volume_A3": 15.3, "from_the_nearest_Rh_site_A": 0.74, "Bader_charge_e": 1.8}, "emptiest_Rh_site_before_it_was_emptied": {"height_A": -1.0, "neighbours_A": {"O": [2.17]}, "next_atom_beyond_those_A": 2.61, "Voronoi_volume_A3": 13.4}, "nearest_atom_to_that_site_now_A": 2.35, "Sc_to_that_A": 2.58, "host_atoms_well_off_their_sites": 2, "over_the_lowest_form_eV": {"r²SCAN": 2.41}}], "main_hops": [{"hop": 1, "between_forms": ["one that isn't listed", "one that isn't listed"], "atoms_that_move_A": [["Rh", 2.53]], "Rh_at_the_top": {"height_A": -0.94, "neighbours_A": {"O": [2.07], "Rh": [2.37, 2.5]}, "next_atom_beyond_those_A": 3.06, "Voronoi_volume_A3": 18.8, "Bader_charge_e": 0.28, "moment_muB": 1.0}, "top_over_the_lowest_form_eV": {"r²SCAN": 3.06}}, {"hop": 2, "between_forms": ["C", "D"], "atoms_that_move_A": [["Rh", 2.92], ["Sc", 1.98]], "Sc_at_the_top": {"height_A": 0.84, "neighbours_A": {"O": [1.96, 2.02, 2.2, 2.25, 2.3]}, "next_atom_beyond_those_A": 2.72, "Voronoi_volume_A3": 12.1, "Bader_charge_e": 1.95, "moment_muB": 0.0}, "top_over_its_two_ends_eV": {"r²SCAN": [1.22, 1.1]}, "top_over_the_lowest_form_eV": {"r²SCAN": 3.08}}, {"hop": 3, "between_forms": ["E", "F"], "atoms_that_move_A": [["Rh", 2.94]], "Rh_at_the_top": {"height_A": -1.18, "neighbours_A": {"Rh": [2.36, 2.46, 2.55, 2.63, 2.72], "Sc": [2.68], "O": [2.96]}, "next_atom_beyond_those_A": 3.3, "Voronoi_volume_A3": 18.0, "Bader_charge_e": -0.13}, "top_over_its_two_ends_eV": {"r²SCAN": [0.98, 0.76]}, "top_over_the_lowest_form_eV": {"r²SCAN": 3.17}}], "lowest_route_along_[-101]": {"highest_hop": 3, "migration_barrier_eV": {"r²SCAN": 3.17, "PBEsol": 3.65, "RPBE": 3.31}}, "lowest_route_along_[1-21]": {"highest_hop": 3, "migration_barrier_eV": {"r²SCAN": 3.17, "PBEsol": 3.65, "RPBE": 3.31}}}, {"defect": "Sc as an interstitial, or on a site beside an interstitial Rh atom", "searched": {"PET-MAD": {"starts": 313, "forms": 93, "paths": 82}, "r²SCAN": {"forms": 8, "paths": 8, "further_tops_looked_at": 6}}, "forms": [{"form": "A", "Sc": {"height_A": 1.32, "neighbours_A": {"O": [1.98, 2.01, 2.06, 2.19]}, "next_atom_beyond_those_A": 2.71, "Voronoi_volume_A3": 12.0, "from_the_nearest_Rh_site_A": 2.68, "Bader_charge_e": 1.96}, "host_atoms_well_off_their_sites": 1, "over_the_lowest_form_eV": {"r²SCAN": 0.0}}, {"form": "B", "Sc": {"height_A": 1.09, "neighbours_A": {"O": [1.95, 2.16, 2.21, 2.29], "Rh": [2.5]}, "next_atom_beyond_those_A": 2.59, "Voronoi_volume_A3": 12.1, "from_the_nearest_Rh_site_A": 2.31, "Bader_charge_e": 1.88}, "host_atoms_well_off_their_sites": 1, "over_the_lowest_form_eV": {"r²SCAN": 1.04}}], "main_hops": [{"hop": 1, "between_forms": ["B", "A"], "atoms_that_move_A": [["Sc", 3.65]], "Sc_at_the_top": {"height_A": 1.36, "neighbours_A": {"O": [1.97, 1.97, 2.22]}, "next_atom_beyond_those_A": 2.53, "Voronoi_volume_A3": 12.7, "Bader_charge_e": 1.94}, "top_over_its_two_ends_eV": {"r²SCAN": [0.68, 1.72]}, "top_over_the_lowest_form_eV": {"r²SCAN": 1.72}}], "lowest_route_along_[-101]": {"hops_in_a_repeat": 6, "repeat_A": {"[-101]": 6.72, "[1-21]": 6.98}, "highest_hop": 1, "migration_barrier_eV": {"r²SCAN": 1.72, "PBEsol": 1.58, "RPBE": 1.49}}, "lowest_route_along_[1-21]": {"hops_in_a_repeat": 6, "repeat_A": {"[-101]": 6.72, "[1-21]": 6.98}, "highest_hop": 1, "migration_barrier_eV": {"r²SCAN": 1.72, "PBEsol": 1.58, "RPBE": 1.49}}}], "result": {"in the perfect crystal": {"carried_in_r²SCAN_by": "Sc in place of Rh, with one Rh vacancy", "activation_energy_eV": {"r²SCAN": 3.51, "PBEsol": 3.85, "RPBE": 3.25}}, "along [-101]": {"carried_in_r²SCAN_by": "Sc as an interstitial, or on a site beside an interstitial Rh atom", "activation_energy_eV": {"r²SCAN": 2.3, "PBEsol": 2.56, "RPBE": 2.61}}, "along [1-21]": {"carried_in_r²SCAN_by": "Sc as an interstitial, or on a site beside an interstitial Rh atom", "activation_energy_eV": {"r²SCAN": 2.3, "PBEsol": 2.56, "RPBE": 2.61}}, "segregation_energy_eV_negative_if_bound": {"r²SCAN": -3.66, "PBEsol": -3.72, "RPBE": -3.74}, "easiest_top_over_the_lowest_state_in_the_perfect_crystal_eV": {"r²SCAN": -1.36, "PBEsol": -1.16, "RPBE": -1.13}, "with_the_segregation_energy_counted": {"about": "That difference plus the segregation energy is the change in the activation energy of the flux of Sc, while it's dilute and in equilibrium with the perfect crystal. A strongly bound one soon fills its sites, and then gains less."}, "log10_rates": {"about": "The common logarithm of (kT/h) exp(−E/kT), per second, with that activation energy as E. The prefactor is assumed, and entropies and correlation are left out, so it may be off by a few powers of ten.", "at_100_C": {"perfect crystal": {"r²SCAN": -34.5, "PBEsol": -39.1, "RPBE": -31.0, "spread": 8.1}}, "at_400_C": {"perfect crystal": {"r²SCAN": -13.1, "PBEsol": -15.7, "RPBE": -11.2, "spread": 4.5}}}}, "structures": {"of": "Sc as an interstitial, or on a site beside an interstitial Rh atom, at the interface, relaxed in r²SCAN", "cell_A": [[9.4058, 2.3273, 0.0], [-6.7184, 6.982, 0.0], [1.2485, 0.1723, 25.9086]], "interface_at_z_A": 12.95, "symbols": "Si Si Si Si O O O O O O O O Rh Rh Rh Rh Rh Rh Rh Rh Rh Rh Rh Rh Rh O O O O O O O O Si Si Si Si O O O O O O O O Si Si Si Si O O O O O O O O Si Si Si Si O O O O O O O O Si Si Si Si O O O O O O O O Rh Rh Rh Rh Rh Rh Rh Rh Rh Rh Rh Rh Rh Rh Rh Rh Rh Rh Rh Rh Rh Rh Rh Rh Rh Rh Rh Rh Rh Rh Rh Rh Rh Rh Rh Rh Rh Rh Rh Rh Rh Rh Rh Rh Rh Rh Rh Rh Rh Rh Rh Rh Rh Rh Rh Rh Rh Rh Rh Rh Rh Rh Rh Rh Rh Rh Rh Rh Rh Rh Rh Rh Rh Rh Rh Rh Rh Rh Rh Sc", "lowest_form_A": [[6.76, 2.8, 22.11], [3.54, 5.82, 22.06], [2.09, 1.31, 22.21], [-1.37, 5.14, 22.06], [6.55, 1.61, 23.21], [3.37, 4.38, 22.75], [-4.51, 6.91, 23.08], [-1.42, 3.8, 22.94], [-1.53, 6.42, 23.09], [1.36, 2.38, 23.24], [3.61, 6.9, 23.31], [6.4, 4.16, 22.87], [-2.98, 6.44, 24.56], [2.43, 1.87, 24.94], [1.06, 4.14, 24.84], [-0.33, 6.39, 24.82], [5.12, 1.81, 24.82], [3.71, 4.15, 24.73], [2.33, 6.46, 24.86], [1.05, 8.77, 24.84], [6.4, 4.16, 24.82], [5.03, 6.44, 24.83], [3.72, 8.83, 24.82], [-0.25, 1.8, 24.83], [-1.66, 4.07, 24.86], [5.06, 1.43, 13.78], [1.34, 4.06, 13.79], [9.62, 1.79, 13.97], [5.49, 6.46, 13.8], [0.43, 6.55, 14.08], [4.39, 3.89, 14.08], [-3.62, 6.6, 14.82], [8.16, 4.05, 14.16], [1.25, 5.33, 14.79], [4.6, 2.52, 14.91], [-3.62, 5.05, 15.1], [9.19, 3.02, 14.9], [5.96, 3.04, 15.7], [2.66, 5.94, 15.3], [1.02, 1.59, 15.43], [-1.99, 4.69, 15.42], [0.49, 4.87, 16.17], [3.57, 1.96, 15.99], [5.05, 6.49, 16.25], [8.43, 2.47, 16.24], [6.97, 2.47, 16.88], [3.51, 6.1, 16.66], [2.12, 1.51, 16.59], [-0.98, 4.65, 16.75], [-0.32, 8.0, 17.24], [3.5, 4.7, 17.45], [-4.73, 7.06, 17.34], [-1.2, 3.18, 17.36], [-1.41, 5.77, 17.83], [1.85, 2.62, 17.74], [3.03, 7.29, 17.63], [6.78, 3.48, 18.11], [-0.92, 7.18, 18.5], [2.59, 3.83, 18.49], [3.77, 8.52, 18.38], [7.38, 4.89, 18.61], [-2.15, 7.94, 19.21], [1.42, 4.73, 19.13], [9.29, 2.38, 19.05], [6.19, 5.89, 18.99], [0.27, 7.0, 19.57], [3.57, 3.33, 19.65], [4.76, 7.99, 19.53], [-1.04, 2.34, 19.87], [1.06, 5.79, 20.29], [4.37, 2.12, 20.35], [5.7, 6.87, 20.18], [9.12, 3.32, 20.36], [5.82, 2.61, 20.81], [2.38, 6.31, 21.03], [1.2, 1.3, 20.87], [-2.45, 5.27, 20.87], [0.1, 5.14, 21.39], [3.58, 1.6, 21.65], [4.91, 5.97, 21.24], [8.28, 2.66, 21.55], [-2.94, 5.54, 1.04], [2.5, 0.88, 1.04], [1.14, 3.22, 1.1], [-0.23, 5.53, 1.03], [-1.56, 7.85, 1.11], [3.81, 3.21, 1.03], [2.47, 5.53, 1.11], [1.14, 7.88, 1.04], [6.51, 3.22, 1.03], [5.13, 5.54, 1.04], [3.83, 7.87, 1.05], [-0.21, 0.86, 1.1], [-1.57, 3.21, 1.1], [-1.58, 4.74, 3.27], [-2.9, 7.08, 3.27], [2.46, 2.42, 3.24], [1.11, 4.76, 3.26], [-0.23, 7.07, 3.25], [5.15, 2.42, 3.25], [3.81, 4.75, 3.24], [2.46, 7.08, 3.28], [7.83, 2.42, 3.23], [6.49, 4.75, 3.25], [-4.26, 4.76, 3.22], [-5.6, 7.08, 3.24], [-0.22, 2.43, 3.26], [-0.24, 3.99, 5.44], [-1.58, 6.31, 5.45], [3.8, 1.66, 5.44], [2.45, 3.98, 5.44], [1.11, 6.32, 5.45], [6.48, 1.66, 5.44], [5.14, 3.98, 5.44], [3.79, 6.31, 5.44], [2.45, 8.64, 5.45], [7.82, 3.98, 5.44], [-2.93, 3.98, 5.44], [-4.27, 6.31, 5.44], [1.11, 1.66, 5.44], [1.09, 3.23, 7.62], [-0.24, 5.55, 7.63], [-1.6, 7.87, 7.64], [3.78, 3.23, 7.64], [2.44, 5.55, 7.65], [1.1, 7.88, 7.64], [6.47, 3.22, 7.64], [5.13, 5.55, 7.62], [3.78, 7.88, 7.63], [-0.25, 0.9, 7.64], [-1.59, 3.21, 7.65], [-2.93, 5.54, 7.64], [2.43, 0.9, 7.63], [2.44, 2.45, 9.82], [1.08, 4.8, 9.81], [-0.27, 7.11, 9.79], [5.12, 2.46, 9.78], [3.75, 4.79, 9.82], [2.4, 7.11, 9.87], [7.78, 2.45, 9.87], [6.45, 4.76, 9.85], [5.1, 7.1, 9.77], [-5.65, 7.1, 9.8], [-0.26, 2.45, 9.81], [-1.6, 4.74, 9.85], [-2.96, 7.09, 9.78], [3.76, 1.67, 11.93], [2.37, 4.06, 11.99], [1.03, 6.42, 12.01], [6.43, 1.73, 11.96], [5.01, 3.99, 11.98], [3.75, 6.36, 11.94], [2.45, 8.68, 12.01], [7.85, 4.01, 12.03], [-2.96, 4.05, 11.94], [-4.31, 6.37, 11.93], [1.11, 1.68, 11.91], [-0.24, 4.04, 12.0], [-1.64, 6.3, 11.92], [-1.6, 6.56, 14.41], [6.28, 4.67, 14.27]], "top_of_the_easiest_route_A": [[6.76, 2.8, 22.11], [3.54, 5.82, 22.06], [2.09, 1.31, 22.21], [-1.37, 5.14, 22.06], [6.55, 1.61, 23.21], [3.37, 4.38, 22.75], [-4.51, 6.91, 23.08], [-1.42, 3.8, 22.94], [-1.53, 6.42, 23.09], [1.36, 2.38, 23.24], [3.61, 6.9, 23.31], [6.4, 4.16, 22.87], [-2.98, 6.44, 24.56], [2.43, 1.87, 24.94], [1.06, 4.14, 24.84], [-0.33, 6.39, 24.82], [5.12, 1.81, 24.82], [3.71, 4.15, 24.73], [2.33, 6.46, 24.86], [1.05, 8.77, 24.84], [6.4, 4.16, 24.82], [5.03, 6.44, 24.83], [3.72, 8.83, 24.82], [-0.25, 1.8, 24.83], [-1.66, 4.07, 24.86], [4.96, 1.4, 13.74], [1.12, 4.12, 13.72], [9.54, 1.85, 13.96], [6.0, 6.18, 13.86], [0.48, 6.65, 14.14], [3.45, 3.33, 14.57], [-3.64, 6.38, 14.46], [8.06, 4.12, 14.05], [1.24, 5.35, 14.77], [4.34, 2.13, 15.09], [-3.44, 4.91, 15.06], [9.07, 3.13, 14.82], [5.68, 2.98, 15.65], [2.77, 5.84, 15.18], [0.99, 1.57, 15.44], [-1.89, 4.87, 15.63], [0.6, 4.94, 16.23], [3.61, 1.33, 16.26], [5.02, 6.42, 16.13], [8.28, 2.58, 16.15], [6.82, 2.57, 16.78], [3.49, 6.06, 16.63], [2.02, 1.38, 16.66], [-0.84, 4.7, 16.89], [-0.33, 8.09, 17.27], [3.5, 4.66, 17.42], [-4.93, 6.94, 17.37], [-1.05, 3.23, 17.46], [-1.26, 5.79, 17.99], [1.87, 2.58, 17.73], [2.93, 7.2, 17.61], [6.68, 3.62, 17.98], [-0.86, 7.26, 18.56], [2.58, 3.82, 18.47], [3.63, 8.42, 18.43], [7.39, 4.93, 18.6], [-2.13, 7.95, 19.26], [1.42, 4.75, 19.1], [9.17, 2.29, 19.11], [6.23, 5.97, 18.97], [0.36, 7.1, 19.6], [3.56, 3.34, 19.65], [4.65, 7.92, 19.57], [-1.12, 2.28, 19.89], [1.06, 5.81, 20.27], [4.37, 2.14, 20.36], [5.68, 6.87, 20.2], [9.09, 3.28, 20.39], [5.83, 2.64, 20.8], [2.38, 6.3, 21.04], [1.18, 1.27, 20.86], [-2.51, 5.3, 20.92], [0.06, 5.14, 21.32], [3.57, 1.64, 21.66], [4.92, 5.92, 21.23], [8.3, 2.64, 21.62], [-2.92, 5.54, 1.04], [2.51, 0.88, 1.04], [1.16, 3.22, 1.1], [-0.22, 5.53, 1.03], [-1.55, 7.85, 1.11], [3.82, 3.21, 1.03], [2.48, 5.53, 1.1], [1.15, 7.88, 1.04], [6.52, 3.22, 1.03], [5.14, 5.54, 1.04], [3.84, 7.87, 1.05], [-0.2, 0.86, 1.1], [-1.56, 3.21, 1.1], [-1.56, 4.75, 3.26], [-2.88, 7.08, 3.26], [2.48, 2.43, 3.24], [1.14, 4.76, 3.25], [-0.21, 7.08, 3.24], [5.17, 2.43, 3.25], [3.83, 4.75, 3.24], [2.48, 7.08, 3.27], [7.86, 2.42, 3.23], [6.52, 4.75, 3.25], [-4.24, 4.77, 3.22], [-5.58, 7.08, 3.24], [-0.2, 2.43, 3.25], [-0.21, 3.99, 5.44], [-1.55, 6.32, 5.44], [3.83, 1.66, 5.44], [2.48, 3.99, 5.43], [1.14, 6.32, 5.44], [6.51, 1.67, 5.43], [5.17, 3.99, 5.43], [3.82, 6.32, 5.44], [2.48, 8.65, 5.44], [7.86, 3.99, 5.44], [-2.9, 3.99, 5.43], [-4.24, 6.32, 5.44], [1.14, 1.66, 5.44], [1.13, 3.24, 7.62], [-0.2, 5.56, 7.63], [-1.56, 7.87, 7.62], [3.81, 3.23, 7.63], [2.48, 5.56, 7.64], [1.14, 7.89, 7.64], [6.52, 3.23, 7.62], [5.17, 5.56, 7.6], [3.82, 7.89, 7.64], [-0.2, 0.9, 7.64], [-1.54, 3.22, 7.64], [-2.9, 5.55, 7.63], [2.47, 0.9, 7.63], [2.5, 2.46, 9.83], [1.14, 4.81, 9.82], [-0.21, 7.12, 9.78], [5.17, 2.45, 9.74], [3.79, 4.79, 9.8], [2.45, 7.13, 9.84], [7.85, 2.46, 9.86], [6.54, 4.78, 9.78], [5.17, 7.11, 9.79], [-5.58, 7.11, 9.84], [-0.2, 2.46, 9.83], [-1.53, 4.76, 9.83], [-2.9, 7.1, 9.79], [3.83, 1.71, 11.92], [2.46, 4.07, 12.03], [1.1, 6.45, 12.02], [6.48, 1.75, 11.94], [5.16, 4.02, 11.86], [3.81, 6.36, 11.91], [2.51, 8.69, 12.01], [7.87, 4.04, 12.04], [-2.89, 4.02, 11.91], [-4.23, 6.36, 12.04], [1.18, 1.7, 11.93], [-0.18, 4.06, 12.0], [-1.57, 6.32, 11.88], [-1.56, 6.54, 14.37], [-4.47, 2.27, 14.32]]}, "notes_on_the_results": {"doubts": ["For Sc in place of Rh, with one Rh vacancy, at the interface: at its highest point in either direction the two sides have sheared by 0.4 Å, which one defect couldn't do to a wide interface, so that barrier may depend on the cell's width.", "For Sc as an interstitial, or on a site beside an interstitial Rh atom, at the interface: the host can rebuild around it into a structure that is 0.46 eV lower in r²SCAN, at the relaxations' settings. That was set aside, so its forms here are only metastable, and a route through rebuilt ones might have a lower top."]}, "run_times": ["search for forms and paths on the learned potential PET-MAD, 30 runs (107 to 161 atoms): 1 to 2,622 s each on 8 vCPUs (AMD EPYC, AMD EPYC 9755, Intel Xeon).", "search for forms and paths on the learned potential PET-MAD, 4 runs (159 to 161 atoms): 22 to 6,916 s each on 16 vCPUs (AMD EPYC, AMD EPYC 9755, Intel Xeon, Intel Xeon 6975P-C).", "force constants on the learned potential PET-MAD, from which DFT's optimiser starts, 24 runs (159 to 161 atoms): 46 to 353 s each on 8 vCPUs (AMD EPYC, AMD EPYC 9755, Intel Xeon).", "r²SCAN relaxations of forms, paths and saddles in the DFT code, 35 runs (159 to 161 atoms): 13 to 448 s each on one H100.", "r²SCAN single point, with a search for lower electronic states, in the DFT code, 20 runs (107 to 161 atoms): 39 to 96 s each on one H100.", "PBEsol stresses of the perfect crystal, for its lattice, in the DFT code (1 atoms): 6 s on 16 vCPUs (AMD EPYC).", "PBEsol single point, with a search for lower electronic states, in the DFT code, 12 runs (107 to 161 atoms): 22 to 37 s each on one H100.", "RPBE stresses of the perfect crystal, for its lattice, in the DFT code (1 atoms): 5 s on 16 vCPUs (AMD EPYC).", "RPBE single point, with a search for lower electronic states, in the DFT code, 11 runs (107 to 161 atoms): 24 to 37 s each on one H100.", "RPBE single point, with a search for lower electronic states, in the DFT code (160 atoms): 27 s on one H200.", "r²SCAN relaxations of forms, paths and saddles in the DFT code, 6 runs (107 to 108 atoms): 333 to 859 s each on 8 vCPUs (AMD EPYC 9755).", "r²SCAN single point, with a search for lower electronic states, in the DFT code (108 atoms): 37 s on one H200."]}